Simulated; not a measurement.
{"reaction": "Cu(iPr-amd) + H → Cu(CH3CH(CH3)NC(CH3)NC(CH3)CH3) + H2", "what": "Abstraction in the gas: H takes H from C.", "abbreviations": {"iPr-amd": "N,N'-diisopropylacetamidinate, C8H17N2"}, "about": "One reaction of two uncharged molecules in the gas. The first is a precursor for atomic layer or chemical vapour deposition, a fragment of one or the product of its earlier exchanges, and the other a co-reactant, etchant, by-product or radical that it may meet. Such reactions run where doses overlap, and are only analogues of those on a surface. The reaction was listed by rule, so the same pair may react faster in another way, and its molecules may never have been made. Each is taken as a monomer, though some, such as BH3 and many of Al's, dimerise. Formulas show which atoms are joined, and no multiple bonds.", "method": {"program": "PySCF 2.15.1, in Gaussian basis sets with density fitting. Elements beyond Kr have scalar-relativistic core potentials, and lighter ones no relativity.", "search": "The learned potential OrbMol-v2 searched each molecule's shapes, conformers and spins. It sought the path from random guesses with the bonds half made, and by drawing the free molecules together, and followed each saddle down on both sides. Isomers of one complex are taken to interconvert freely.", "structures": "The lowest few forms of each molecule and the lowest path's saddles were relaxed in ωB97X-D3(BJ), in def2-TZVP with def2-SVP on C and H. So were that path's intermediates, and the reactants' complex and the deepest one where the potential binds them by over 34 kJ/mol, in one whole spin. That functional also gave the harmonic vibrations (by finite differences), the dipoles, the Mayer bond orders and the Hirshfeld charges, whose free atoms are spherical, spin-restricted Hartree–Fock ones.", "energies": "Single points on those structures in def2-TZVPD, with no counterpoise correction. ωB97M-V is the main method, and each molecule has the spin that is lowest in it. Open shells are unrestricted, and so is a singlet saddle, pair's complex or molecule with a partly filled d shell, where ωB97X-D3(BJ) finds that lower. Those states were tested for stability only in that functional, from which the others start. The d⁰ molecules of Cr, Ru and Os were tested too, unless a doubt says otherwise, but are taken as open shells only where all four functionals prefer that by 8 kJ/mol or more, since exact exchange favours it. Other singlet molecules are restricted and untested. r²SCAN has no exact exchange, and usually puts barriers too low. Spin–orbit coupling is left out, but for the levels of free O, OH and halogen atoms, which are from separate first-order PBE0 runs in our DFT code.", "thermal_terms": "Ideal gases at 1 bar, of rigid rotors with unscaled harmonic vibrations, each in one conformer. The entropy of modes under about 100 cm⁻¹ is damped by Grimme's formula. All the methods share these terms.", "rates": "Transition-state theory from the free reactants over each saddle, with Eckart's tunnelling. That is in series with their meeting, as hard spheres 5 Å across, and with the products' parting, by detailed balance with such a meeting (or for a single product, with its falling apart at kT/h). They're forward rates, in the limit of high pressure, with any complex in a steady state. An error of 10 kJ/mol changes one eightfold at 300 °C. The shared entropies' error can be tenfold too, and isn't in the spread."}, "known_errors": ["Against measurements on small molecules, ωB97M-V missed three of our five marks. Its reaction enthalpies are off by 7 kJ/mol on average (8%) in 27 cases with no transition metal, which passed, and by 20 (24%) in 14 with one, which missed. Its 16 rates of abstraction are off threefold on average, which passed. Its 12 other rates are off twentyfold, and their changes between like cases by 106%, which missed. The worst are its only two of transition metals: Ti(NMe2)4 with NH3 is ten million times too slow, for no known reason, and Fe(CO)4 with H2, which changes spin, 20,000 times too fast. Its 20 activation energies are off by 7 kJ/mol (42%), which missed. In that order CCSD(T), which lacks that Ti case, is off by 6%, 16%, elevenfold, eightfold and 21%. Four more cases have no calculated rate. Nearly all the rates are of silanes and germanes, and none is of Mo, W, Ru, Rh or Ir, nor of an exchange between centres, a silylation, an addition to an oxo or a transfer of O.", "In 47 random cases with a rate, most of them small, a separate search from other random starts gave one over ten times higher in 1 (2%), by 300,000 times, and over ten times lower in 2.", "DFT refines only the potential's lowest saddle for a stage, unless that fails. "], "molecules": {"Cu(iPr-amd)": {"spin": "singlet", "reacting_bonds": ["C–H 1.11 Å, order 0.90"], "charges_e": ["Cu +0.36", "C -0.01"], "dipole_D": 0.46, "symmetry_number": 2}, "H": {"spin": "doublet", "dipole_D": 0.0, "symmetry_number": 1}, "Cu(CH3CH(CH3)NC(CH3)NC(CH3)CH3)": {"spin": "doublet", "charges_e": ["Cu +0.34"], "dipole_D": 2.29, "symmetry_number": 1}, "H2": {"spin": "singlet", "reacting_bonds": ["H–H 0.76 Å, order 1.00"], "dipole_D": 0.0, "symmetry_number": 2}}, "reaction_enthalpy_at_298_K_kJ_mol": {"ωB97M-V": -88.1, "PW6B95-D3(BJ)": -105.2, "PBE0-D3(BJ)": -98.8, "r²SCAN-D4": -137.2, "range": "49.1 kJ/mol, 46% of their mean size", "signs": "agree"}, "of_which_zero_point_kJ_mol": -7.2, "reaction_entropy_at_298_K_J_mol_K": 18.5, "ωB97M-V_reaction_free_energy_at_1_bar_kJ_mol": {"100 °C": -95.5, "200 °C": -98.2, "300 °C": -101.1, "400 °C": -104.1}, "paths": [{"whole_spin": "doublet", "tries": 336, "path": "The lowest found. A lower one may exist.", "stages": [{"saddle_between": "the reactants' complex and the products' complex, by descents on the potential, whose saddle is like this one", "imaginary_mode_cm-1": "769i", "enthalpy_over_the_free_reactants_at_298_K_kJ_mol": {"ωB97M-V": -73.1, "PW6B95-D3(BJ)": -88.4, "PBE0-D3(BJ)": -97.4, "r²SCAN-D4": -138.8, "range": "65.7 kJ/mol, 66% of their mean size", "signs": "agree"}, "of_which_zero_point_kJ_mol": 0.4, "entropy_at_298_K_J_mol_K": -105.3, "parting": ["C–H 1.57 Å, order 0.30"], "forming": ["H–H 1.09 Å, order 0.30"], "other_bonds_between_the_two": ["Cu–H 1.58 Å, order 0.58"], "charge_on_the_first_reactants_atoms_e": 0.1, "spin_on_them": 0.87, "structure_Å": "Cu 0.00 0.00 0.00; C -2.45 -1.66 2.94; H -3.39 -1.10 2.79; H -2.68 -2.73 2.96; H -2.04 -1.36 3.92; C -1.47 -1.38 1.83; N -1.03 -0.14 1.59; C -1.39 0.98 2.45; H -2.38 0.80 2.92; C -1.51 2.24 1.59; H -0.54 2.45 1.10; H -1.77 3.12 2.20; H -2.27 2.11 0.81; C -0.35 1.16 3.56; H -0.27 0.25 4.18; H -0.60 2.00 4.22; H 0.64 1.35 3.11; N -1.15 -2.43 1.09; C -0.01 -2.56 0.34; H 0.25 -1.43 -0.72; C -0.08 -3.69 -0.68; H -1.01 -3.63 -1.26; H 0.78 -3.66 -1.38; H -0.06 -4.66 -0.16; C 1.32 -2.46 1.08; H 2.17 -2.35 0.38; H 1.33 -1.61 1.78; H 1.48 -3.38 1.66; H 0.60 -0.60 -1.33"}], "lowest_complexes_found": [{"what": "the reactants' complex", "enthalpy_over_the_free_reactants_at_298_K_kJ_mol": {"ωB97M-V": -182.9, "PW6B95-D3(BJ)": -186.6, "PBE0-D3(BJ)": -191.5, "r²SCAN-D4": -227.0, "range": "44.1 kJ/mol, 22% of their mean size", "signs": "agree"}, "entropy_at_298_K_J_mol_K": -94.9, "parting": ["C–H 1.11 Å, order 0.91"], "forming": ["H–H 4.71 Å, order 0.00"], "other_bonds_between_the_two": ["Cu–H 1.51 Å, order 0.89"], "charge_on_the_first_reactants_atoms_e": 0.23, "spin_on_them": 0.9}]}], "rates": {"°C": [100, 200, 300, 400], "log10_rate_constant_cm3_per_molecule_and_s": {"ωB97M-V": [-8.7, -8.6, -8.6, -8.5], "PW6B95-D3(BJ)": [-8.7, -8.6, -8.6, -8.5], "PBE0-D3(BJ)": [-8.7, -8.6, -8.6, -8.5], "r²SCAN-D4": [-8.7, -8.6, -8.6, -8.5], "range": [0.0, 0.0, 0.0, 0.0]}, "ωB97M-V_log10_chance_per_collision": [0.0, 0.0, 0.0, 0.0], "ωB97M-V_limited_at_300_°C_by": "the reactants' meeting, so this is only a ceiling, and the need to line up can make the real rate far lower", "ωB97M-V_tunnelling_factor_at_the_highest_saddle": [1.0, 1.0, 1.0, 1.0]}, "doubts": ["Some of these results are doubtful; see the notes after them."], "notes_on_the_results": {"doubts": ["Its highest saddle lies below the free reactants in electronic energy, where transition-state theory overstates the rate. No barrier was sought on the way into the complex before it."]}, "run_times": ["search over shapes, conformers and spins, with the learned potential OrbMol-v2, 2 runs (27 to 28 atoms): 116 to 272 s each on 16 vCPUs (AMD EPYC).", "ωB97X-D3(BJ) relaxations and vibrations, and single points in four functionals, in PySCF, 2 runs (27 to 28 atoms): 2,602 to 7,462 s each on 16 vCPUs (AMD EPYC, Intel Xeon).", "ωB97X-D3(BJ) relaxations and vibrations, and single points in four functionals, in PySCF, 2 runs (1 to 2 atoms): 3 to 8 s each on 4 vCPUs (AMD EPYC).", "search over shapes, conformers and spins, with the learned potential OrbMol-v2 (2 atoms): 12 s on 4 vCPUs (Intel Xeon).", "search for a reaction's path, with the learned potential OrbMol-v2, 2 runs (29 atoms): 652 to 1,616 s each on 16 vCPUs (AMD EPYC, Intel Xeon).", "ωB97X-D3(BJ) saddle search and vibrations, and single points in four functionals, in PySCF (29 atoms): 3,882 s on 16 vCPUs (AMD EPYC).", "ωB97X-D3(BJ) relaxation of a complex, its vibrations, and single points in four functionals, in PySCF (29 atoms): 3,780 s on 16 vCPUs (AMD EPYC)."]}